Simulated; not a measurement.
{"series": "Single impacts of Ar at 25 eV on bare monoclinic HfO₂(-111), aimed at point 2 of an evenly scattered sequence", "what_changes": "the angle from the normal", "about": "These values are gathered from the members' own records, and the series may have further members that aren't given here. A pair of members is compared in the methods that have both. The methods disagree on it if two put it in opposite orders, each by more than any stated margin, and it's otherwise too close to tell if one is within that margin. Signs are counted likewise. A percentage is null where the mean size is within the margin. Agreement between methods doesn't show that they're right.", "quantities": [{"quantity": "the share of its energy that the projectile takes away, in %", "methods_and_checks": ["Each value is from one trajectory of a neutral atom into a slab at rest, by Born–Oppenheimer dynamics in VASP in the functional that is named. It hasn't been checked against measurements. The periodic cells are small, which can change what leaves and the damage. Such cells were tested against much larger ones with Ar, on a learned potential. Where either cell lost an atom off its top, both lost as many in about 70%. The counts of broken bonds differed by 28% of their mean. Bonds are judged by distance."], "members": [{"member": "0°", "note": "In r²SCAN: The Ar is reflected, and keeps 1.84 eV (7.4% of its energy). Nothing else leaves within 229 fs. No bond is left broken or new.", "r²SCAN": 7.4}, {"member": "30°", "note": "In r²SCAN: The Ar is reflected, and keeps 13.33 eV (53.3% of its energy). Nothing else leaves within 251 fs. No bond is left broken or new.", "r²SCAN": 53.3}, {"member": "75°", "note": "In r²SCAN: The Ar is reflected, and keeps 23.47 eV (93.9% of its energy). Nothing else leaves within 235 fs. No bond is left broken or new. Its own record lists a doubt.", "r²SCAN": 93.9}]}, {"quantity": "the projectile's greatest depth beneath the host's highest atom, in Å", "methods_and_checks": ["Each value is from one trajectory of a neutral atom into a slab at rest, by Born–Oppenheimer dynamics in VASP in the functional that is named. It hasn't been checked against measurements."], "members": [{"member": "0°", "r²SCAN": 0.43}, {"member": "30°", "r²SCAN": -0.08}, {"member": "75°", "note": "Its own record lists a doubt.", "r²SCAN": -1.05}]}, {"quantity": "the greatest kinetic energy of any of the slab's atoms, in eV", "methods_and_checks": ["Each value is from one trajectory of a neutral atom into a slab at rest, by Born–Oppenheimer dynamics in VASP in the functional that is named. It hasn't been checked against measurements."], "members": [{"member": "0°", "r²SCAN": 7.48}, {"member": "30°", "r²SCAN": 7.94}, {"member": "75°", "note": "Its own record lists a doubt.", "r²SCAN": 0.38}]}, {"quantity": "the potential energy at the step with the greatest force on the projectile, in eV", "methods_and_checks": ["Single points in VASP on structures from one r²SCAN trajectory for each member, counted from the slab at rest and the projectile far away. All the methods share those structures, and what an impact leaves is partly chance, so their agreement doesn't make a jump between members a trend. No such energy has been checked against a measurement."], "members": [{"member": "0°", "r²SCAN": 14.16, "r²SCAN+rVV10": 13.9, "PBEsol": 13.29, "RPBE": 14.91, "HSE06": 14.33}, {"member": "30°", "r²SCAN": 17.48, "r²SCAN+rVV10": 17.27, "PBEsol": 16.78, "RPBE": 18.28}, {"member": "75°", "note": "Its own record lists a doubt.", "r²SCAN": 3.52, "r²SCAN+rVV10": 3.35, "PBEsol": 3.28, "RPBE": 4.23}], "agreement": {"margin": 0.2, "all methods": {"on_each_member's_sign": {"agree": 3, "disagree": 0}, "on_each_pair's_order": {"agree": 3, "disagree": 0}}, "r²SCAN+rVV10 against r²SCAN": {"on_each_member's_sign": {"agree": 3, "disagree": 0}, "on_each_pair's_order": {"agree": 3, "disagree": 0}, "mean_difference": -0.213, "mean_absolute_difference_as_percent_of_the_mean_size": 1.8, "mean_absolute_difference_in_changes_between_members_as_percent_of_their_mean_size": 0.6}, "PBEsol against r²SCAN": {"on_each_member's_sign": {"agree": 3, "disagree": 0}, "on_each_pair's_order": {"agree": 3, "disagree": 0}, "mean_difference": -0.603, "mean_absolute_difference_as_percent_of_the_mean_size": 5.1, "mean_absolute_difference_in_changes_between_members_as_percent_of_their_mean_size": 4.5}, "RPBE against r²SCAN": {"on_each_member's_sign": {"agree": 3, "disagree": 0}, "on_each_pair's_order": {"agree": 3, "disagree": 0}, "mean_difference": 0.753, "mean_absolute_difference_as_percent_of_the_mean_size": 6.4, "mean_absolute_difference_in_changes_between_members_as_percent_of_their_mean_size": 0.6}}}]}